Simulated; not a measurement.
{"formula": "CaSe2", "space_group": "Pa-3", "property": "band gap", "method": {"name": "HSE06, without phonons or spin–orbit coupling, but for the values that name the coupling", "program": "dft", "known_error": "In our tests on 150 semiconductors to which it gave 1 to 4 eV, HSE06 missed the measured gap by 0.3 eV on average, and was up to about 1 eV too narrow in ionic ones."}, "notes": ["HSE06's band edges were sought on its k-mesh, at points where the ground state's bands lie at or near their edges, and where its own levels pointed to a narrower gap. So a place that symmetry doesn't fix is usually taken from those bands, and is only rough.", "Coordinates of k are in the reciprocal axes of the conventional cell."], "values": {"band_gap_eV": 3.1, "gap_type": "indirect", "valence_top_at": "near k = (0.37, 0.37, 0.03)", "conduction_bottom_at": "near k = (0.26, 0.26, 0.26)", "least_direct_gap_eV": 3.16, "least_direct_gap_at": "near k = (0.37, 0.37, 0.03)", "band_gap_with_spin_orbit_eV": 3.07}, "structure": {"cell": {"a": 6.942}, "sites": [["Ca", "4a", 0, 0, 0], ["Se", "8c", 0.4008, 0.4008, 0.4008]], "relaxed_in": "r²SCAN+rVV10", "starting_structure": "a guess, made by putting other elements into another crystal's structure, and relaxing or resizing it with learned potentials"}, "ground_state": {"method": "r²SCAN+rVV10", "program": "dft", "energy_above_hull_meV_per_atom": 98, "band_gap_eV": 2.37, "magnetic_order": "none"}, "notes_on_the_results": {"notes": ["At their nearest, the two edges' k-points lie 0.25 Å⁻¹ apart.", "The gap with spin–orbit coupling is HSE06's, less the 0.03 eV that the coupling takes from the gap in r²SCAN on this structure."]}, "run_times": {"this_property": ["HSE06 single point with band energies (12 atoms, 32 k-points, bands at 2 k-points): 25 s on 16 vCPUs (Intel Xeon).", "r²SCAN single point, 2 runs (12 atoms): 5 s (32 k-points) and 6 s (108 k-points) on 4 vCPUs (AMD EPYC).", "r²SCAN single point with band energies, 3 runs (12 atoms, 32 k-points): from 5 s (bands at 7 k-points) to 15 s (bands at 34 k-points) on 4 vCPUs (Intel Xeon), summing to 29 s.", "r²SCAN+SOC single point with band energies (12 atoms, 32 k-points, with a search for the band edges over many further k-points): 13 s on 16 vCPUs (Intel Xeon).", "Together these used 13 vCPU-minutes.", "Of these, the runs added for a study of the band edges with spin–orbit coupling (methods run: r²SCAN, r²SCAN+SOC) used 6.1 vCPU-minutes.", "A calculation may also rest on runs that weren't added for it."]}}